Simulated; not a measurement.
{"formula": "Ag4HgSi2S7", "space_group": "Cc", "property": "surface energy and band edges", "of": {"face": "(1 0 0)", "terminations": ["half a plane of Ag, with HgS at 1.22 Å beneath it as cut", "half a plane of Ag, with S at 0.94 Å and Ag at 1.12 Å beneath it as cut"]}, "method": {"name": "r²SCAN on a slab", "program": "dft"}, "notes": ["The cut leaves half of one plane on each side, and a face that ends in a whole plane can have very different values.", "The cut breaks 8.5 Ag–S (2.54 to 2.72 Å) and 2.8 Hg–S (2.49 Å) bonds per nm², besides 1.4 Ag–Ag (3.09 Å) contacts, for the two new faces together.", "The slab's two sides differ, so its energy and stress are their means, and any pair of numbers is in the order of the terminations.", "The slab is bare and stoichiometric. A learned potential (PET-OMat) chose its cut.", "The values leave out spin–orbit coupling.", "The remaining notes are on the crystal's structure and ground state.", "r²SCAN puts Cu's and Ag's filled d levels too high, so such a compound's gap is typically 0.6 to 1.1 eV too narrow, and can close."], "caution": "Some of these results are doubtful; see the notes after them.", "values": {"mean_surface_energy_J_per_m2": null, "ionisation_energy_eV": null, "electron_affinity_eV": null}, "structure": {"cell": {"a": 17.298, "b": 6.697, "c": 10.551, "beta": 92.41}, "sites": [["Ag", "4a", 0, 0.0954, 0], ["Ag", "4a", 0.0646, 0.2739, 0.3649], ["Ag", "4a", 0.2174, 0.3046, 0.0668], ["Ag", "4a", 0.2758, 0.1708, 0.4532], ["Hg", "4a", 0.4316, 0.1592, 0.1908], ["Si", "4a", 0.1395, 0.1824, 0.7101], ["Si", "4a", 0.3482, 0.3282, 0.7813], ["S", "4a", 0.0545, 0.3259, 0.8217], ["S", "4a", 0.1091, 0.1144, 0.1686], ["S", "4a", 0.1616, 0.3414, 0.5456], ["S", "4a", 0.2436, 0.1739, 0.8443], ["S", "4a", 0.316, 0.3674, 0.2509], ["S", "4a", 0.3888, 0.1913, 0.6142], ["S", "4a", 0.4277, 0.2799, 0.9348]], "relaxed_in": "r²SCAN", "starting_structure": "a guess, made by putting other elements into another crystal's structure, and relaxing or resizing it with learned potentials", "slab": {"atoms": 168, "thickness_A": 25.9, "surface_cell": {"a": 6.7, "b": 21.1, "gamma": 90.0}}}, "ground_state": {"method": "r²SCAN", "program": "dft", "energy_above_hull_meV_per_atom": 3, "magnetic_order": "none"}, "notes_on_the_results": {"notes": ["As cut, the slab has an electric field inside, from a polar cut or from charge that passes between its sides, and it wasn't relaxed. Another termination of this face needn't have one. Such a field tilts a slab's levels, and makes its energy depend on its thickness. So its figures are unreliable, and none is given as a value."], "on_the_method": {"known_error": "None applies, since it gives no value."}}, "run_times": {"this_property": ["The learned potential PET-OMat, first guess at the structure, which DFT may not use (28 atoms): 15 s on 4 vCPUs (AMD EPYC).", "The learned potential PET-OMat, screening and relaxations of candidate slabs, 8 runs: from 13 s (at most 128 atoms) to 14 min (at most 128 atoms, 16 faces) on 16 vCPUs (AMD EPYC), summing to 36 min.", "r²SCAN single point, 29 runs: from 13 s (56 atoms, 9 k-points) to 14 min (168 atoms, 27 k-points, cell with vacuum) on 16 vCPUs, summing to 1.7 h.", "r²SCAN single point, 3 runs (28 atoms): from 23 s (18 k-points) to 48 s (24 k-points) on 4 vCPUs (AMD EPYC), summing to 1.7 min.", "r²SCAN single point, 3 runs (252 atoms, cell with vacuum): from 4.1 min (3 k-points) to 15 min (12 k-points) on 32 vCPUs, summing to 33 min.", "r²SCAN relaxation in a fixed cell, 3 runs (cell with vacuum): from 3.7 min (84 atoms, 4 k-points, 13 steps) to 11 min (140 atoms, 9 k-points, 9 steps) on 16 vCPUs (AMD EPYC), summing to 21 min.", "r²SCAN single point with band energies, 2 runs: 14 s (28 atoms, 30 k-points, bands at 1 k-point) and 13 min (140 atoms, 20 k-points, bands at 14 k-points, cell with vacuum) on 16 vCPUs (AMD EPYC).", "r²SCAN single point with band energies (28 atoms, 15 k-points, bands at 1 k-point): 26 s on 4 vCPUs (AMD EPYC).", "HSE06 single point with band energies (28 atoms, 30 k-points, bands at 2 k-points): 74 s on 32 vCPUs (AMD EPYC).", "Together these used 65 vCPU-hours.", "These runs were for 11 cuts of its faces together."]}}